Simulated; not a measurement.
{"series": "Adsorption of the compounds MCl4 on bare anatase TiO₂(001)", "what_changes": "the central atom M", "about": "These values are gathered from the members' own records, and the series may have further members that aren't given here. A pair of members is compared in the methods that have both. The methods disagree on it if two put it in opposite orders, each by more than any stated margin, and it's otherwise too close to tell if one is within that margin. Signs are counted likewise. A percentage is null where the mean size is within the margin. Agreement between methods doesn't show that they're right.", "quantities": [{"quantity": "adsorption energy, in eV", "methods_and_checks": ["Plane-wave PAW DFT, with one adsorbate in a periodic slab's cell. A learned potential proposed the poses, r²SCAN+rVV10 relaxed the best, and the other functionals took its lowest structure, which they relaxed again on metals and left as it was elsewhere, so another form may be lower in them. Each value is for the lowest structure found in which the adsorbate stays whole, counted from the clean slab and the free adsorbate, and is negative for binding. A member that reacted in every start, or in effect in its lowest structure, is missing. Reactions weren't searched for and no barrier was calculated, so a member with no remark on a lower product may be only metastable too. Members can also differ in their cell, as each one's coverage shows, and unlike surfaces in their slab's thickness and in how fully they're ended."], "members": [{"member": "SiCl4", "note": "0.8 per nm²; Cl bonded to the surface's Ti at 2.42 Å; counted from a metastable form of the clean slab; the search also met a lower product of a reaction, at -2.78 eV in r²SCAN+rVV10; its class is unchecked against measurements", "r²SCAN+rVV10": -1.97, "rev-vdW-DF2": -1.62, "RPBE-D3": -1.34, "HSE06-D3": -2.25, "ωB97M-V": -1.92}, {"member": "TiCl4", "note": "0.8 per nm²; Ti bonded to the surface's O at 1.82 Å, with 1 Ti–Cl bond much stretched, with 1 Ti–O bond of the slab opened; counted from a metastable form of the clean slab; the search also met a lower product of a reaction, at -3.98 eV in r²SCAN+rVV10; its class is unchecked against measurements; its own record has a doubt", "r²SCAN+rVV10": -3.55, "rev-vdW-DF2": -2.94, "RPBE-D3": -2.51, "HSE06-D3": -3.92, "ωB97M-V": -3.47}, {"member": "ZrCl4", "note": "0.8 per nm²; Zr bonded to the surface's O at 1.99 Å, with 1 Ti–O bond of the slab opened; counted from a metastable form of the clean slab; its class is unchecked against measurements", "r²SCAN+rVV10": -4.1, "rev-vdW-DF2": -3.46, "RPBE-D3": -2.94, "HSE06-D3": -4.48, "ωB97M-V": -4.13}, {"member": "HfCl4", "note": "0.8 per nm²; Hf bonded to the surface's O at 1.98 Å, with 1 Ti–O bond of the slab opened; counted from a metastable form of the clean slab; its class is unchecked against measurements", "r²SCAN+rVV10": -4.1, "rev-vdW-DF2": -3.45, "RPBE-D3": -2.9, "HSE06-D3": -4.45, "ωB97M-V": -4.12}], "agreement": {"margin": 0.05, "all methods": {"on_each_member's_sign": {"agree": 4, "disagree": 0}, "on_each_pair's_order": {"agree": 5, "disagree": 0, "too_close_to_tell": 1}}, "rev-vdW-DF2 against r²SCAN+rVV10": {"on_each_member's_sign": {"agree": 4, "disagree": 0}, "on_each_pair's_order": {"agree": 5, "disagree": 0, "too_close_to_tell": 1}, "mean_difference": 0.562, "mean_absolute_difference_as_percent_of_the_mean_size": 16.4, "mean_absolute_difference_in_changes_between_members_as_percent_of_their_mean_size": 13.4}, "RPBE-D3 against r²SCAN+rVV10": {"on_each_member's_sign": {"agree": 4, "disagree": 0}, "on_each_pair's_order": {"agree": 5, "disagree": 0, "too_close_to_tell": 1}, "mean_difference": 1.01, "mean_absolute_difference_as_percent_of_the_mean_size": 29.4, "mean_absolute_difference_in_changes_between_members_as_percent_of_their_mean_size": 26.4}, "HSE06-D3 against r²SCAN+rVV10": {"on_each_member's_sign": {"agree": 4, "disagree": 0}, "on_each_pair's_order": {"agree": 5, "disagree": 0, "too_close_to_tell": 1}, "mean_difference": -0.345, "mean_absolute_difference_as_percent_of_the_mean_size": 10.1, "mean_absolute_difference_in_changes_between_members_as_percent_of_their_mean_size": 4.6}, "ωB97M-V against r²SCAN+rVV10": {"on_each_member's_sign": {"agree": 4, "disagree": 0}, "on_each_pair's_order": {"agree": 5, "disagree": 0, "too_close_to_tell": 1}, "mean_difference": 0.02, "mean_absolute_difference_as_percent_of_the_mean_size": 1.3, "mean_absolute_difference_in_changes_between_members_as_percent_of_their_mean_size": 5.8}}}]}